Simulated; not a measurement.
{"formula": "Sr2C2At", "space_group": "C2/c", "property": "orbital make-up of the electronic states", "method": {"name": "r²SCAN+rVV10, with Löwdin's projections of the states", "program": "our DFT code", "known_error": "In our tests on 61 crystals, our DFT code and VASP agreed within 0.05 eV on a centre and 1 point on a share nine times in ten, but another choice of orbitals often changes a share by 10 to 60% of itself, and typically moves a centre by 0.1 eV, or by 0.3 for an early metal's d and 0.7 for a metal's p."}, "notes": ["Our DFT code projects the states on free atoms' orbitals, made orthogonal by Löwdin's method, and our own script averages over energy, so counts and shares are approximate.", "A shell's centre is the mean energy of the middle 80% of its filled states, over all its element's atoms, and its marks are the means around their 10% and 90% points. Its count includes its share of the bonds, so a formally empty shell has one too.", "Energies are from the Fermi level, and states are counted down to −17 eV. A shell may have gaps between its marks, so its centre is a mean and needn't be a level. Weight in a distant band can pull a mark far out, and the centre too.", "Densities of states are of both spins, and are converged to about 5%, except beside narrow peaks and in dips. Those at the Fermi level are averaged over about 0.1 eV, so beside a steep edge they take in its tail.", "The rest of the states lies in shells that aren't named, such as most elements' outer s, or in no orbital, as between the atoms. Most metals' empty p shells aren't projected on, so their neighbours' counts and shares take in part of that weight.", "The empty d shell of Sr is projected on for the shares, and not for the counts.", "The d shell of Sr is wide enough to take in part of the neighbours' states, so its weight at the Fermi level can be too high.", "These states are calculated without spin–orbit coupling, which would split At 6p.", "The remaining notes are on the crystal's structure and ground state.", "Nearly all the compounds of At from which the hull is built are copies of like elements' compounds, so a missing competing phase is likelier than usual.", "Spin–orbit coupling, left out unless a result names it, is strong in At. In our r²SCAN tests it raised four astatides' formation energies by 0.2 eV per At atom, lowered KAtF₄'s by as much, and narrowed the astatides' gaps by up to 0.9 eV."], "structure": {"cell": {"a": 15.989, "b": 4.487, "c": 7.523, "beta": 101.33}, "sites": [["Sr", "8f", 0.1568, 0.1846, 0.145], ["C", "8f", 0.2299, 0.3567, 0.53], ["At", "4e", 0, 0.7108, 0.25]], "relaxed_in": "r²SCAN+rVV10", "starting_structure": "a guess, made by putting other elements into another crystal's structure, with its cell estimated from like compounds, by learned potentials and a fit to DFT's volumes"}, "values": {"filled_shells": {"C 2p": {"electrons_per_atom": 3.4, "centre_eV": -4.74, "lower_mark_eV": -9.2, "upper_mark_eV": -2.6}, "At 6p": {"electrons_per_atom": 5.7, "centre_eV": -4.96, "lower_mark_eV": -5.8, "upper_mark_eV": -4.0}}, "states_at_the_fermi_level_per_eV_per_atom": 0.52, "mean_states_per_eV_per_atom_in_ranges_from_the_fermi_level": {"−1.5 to 0 eV": 0.13, "−0.3 to 0 eV": 0.44, "0 to 0.3 eV": 0.44, "0 to 1.5 eV": 0.4}, "shares_at_the_fermi_level_percent": {"Sr 4d": 64, "C 2p": 30, "At 6p": 2, "the rest": 5}, "states_at_the_fermi_level_per_eV_per_atom_of_its_element": {"Sr 4d": 0.83, "C 2p": 0.39, "At 6p": 0.046}}, "ground_state": {"method": "r²SCAN+rVV10", "program": "our DFT code", "energy_above_hull_meV_per_atom": 0, "magnetic_order": "none"}, "notes_on_the_results": {"notes": ["Within 1.5 eV of the Fermi level the density of states, per eV and atom and averaged over about 0.1 eV, is highest (0.54) at +1.05 eV. Unaveraged, it is under 0.002, as in a gap or a very light band, from about −3.42 to −1.02 eV."]}, "run_times": {"this_property": ["Our DFT code, r²SCAN+rVV10 single point with density of states, 2 runs (10 atoms, 320 k-points, 2,025-point k-mesh for the density of states): 1.7 to 3.2 min each on 16 vCPUs (Intel Xeon).", "Of these, the runs added for the analysis of the shells (methods run: r²SCAN+rVV10) used 27 vCPU-minutes.", "Of these, the runs added for the analysis of the Fermi level (methods run: r²SCAN+rVV10) used 51 vCPU-minutes.", "A calculation may also rest on runs that weren't added for it."]}}